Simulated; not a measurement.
{"formula": "La2PtAg", "space_group": "P2_1/m", "property": "Bader charges", "method": {"name": "r²SCAN, with Bader's analysis of the density", "program": "our DFT code", "known_error": "In our tests on over 100 crystals, our DFT code's and VASP's mean charges of an element differed by 0.01 e in the median, and by about 0.3 e at most, in perchlorates, where our DFT code's match a calculation with all the electrons."}, "notes": ["A Bader charge is not an oxidation state: in a salt it's usually smaller, and in an alloy it also counts how the atoms share the space.", "Our own script averages the atoms' charges, and gives any maximum of the density on a bond between two like atoms of a non-metal or metalloid to those atoms.", "Electrons between the atoms, as in an electride, count as an atom's unless the density has a maximum there.", "The values leave out spin–orbit coupling."], "caution": "The crystal's structure or ground state is in some doubt; see the notes after the results.", "structure": {"cell": {"a": 6.016, "b": 4.681, "c": 8.21, "beta": 109.37}, "sites": [["La", "2e", 0.2238, 0.25, 0.1623], ["La", "2e", 0.2377, 0.25, 0.7083], ["Pt", "2e", 0.6914, 0.25, 0.046], ["Ag", "2e", 0.6544, 0.25, 0.5382]], "relaxed_in": "r²SCAN", "starting_structure": "a guess, made by putting other elements into another crystal's structure, and relaxing or resizing it with learned potentials"}, "values": {"mean_charges_e": {"La": 1.42, "Pt": -1.74, "Ag": -1.11}, "mean_basin_volumes_Å3": {"La": 24.0, "Pt": 30.7, "Ag": 30.3}}, "ground_state": {"method": "r²SCAN", "program": "our DFT code", "energy_above_hull_meV_per_atom": 0, "magnetic_order": "none"}, "notes_on_the_results": {"notes": ["The remaining notes are on the crystal's structure and ground state.", "Learned potentials relaxed some other structures of this formula and put them higher, and DFT didn't calculate them, so one may still be lower."]}, "run_times": {"this_property": ["Our DFT code, r²SCAN single point with Bader charges (8 atoms, 420 k-points): 18 s on 16 vCPUs (AMD EPYC)."]}}